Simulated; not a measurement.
{"material": "amorphous Sr₄₄Si₃₇Al₁₉ oxide", "family": "silicate, aluminate and oxynitride glasses", "design": {"Al": 19, "Mg": 0, "Sr": 44, "La": 0, "Y": 0, "Sc": 0, "Ta": 0, "Ti": 0, "nitrogen": 0}, "nominal_atomic_percent": {"Sr": 17.85, "Si": 15.01, "Al": 7.71, "O": 59.43}, "method": "One small cell of this glass, which a learned potential quenched from the melt. r²SCAN in the DFT code relaxed the atoms without spin, in a cell whose volume the potential had set, and HSE06 was run on the result. A gap lies between a cell's highest filled and lowest empty levels at Γ, so tail and defect states count. The formation energy is from the elements' crystals and O₂ and N₂ molecules, with no correction. The quench is many orders of magnitude faster than any real melt's, and the glass has no hydrogen or pores, so a deposited film may be denser or lighter. This composition may crystallise or unmix when it is really melted.", "check_against_measurements": "None of these values has been checked against measurements.", "atoms_in_the_cell": {"Al": 6, "O": 47, "Si": 12, "Sr": 14}, "shows_crystalline_order": false, "formation_energy_ev_per_atom": -3.177, "r2scan_gap_ev": 4.402, "hse06_gap_ev": 5.435, "relaxation": {"converged": true, "steps": 6, "energy_change_ev": -0.092, "largest_force_left_ev_per_angstrom": 0.05}, "structure_from_the_learned_potential": {"cubic_cell_side_angstrom": 10.576, "positions_angstrom": {"Al": [[4.678, 2.741, 10.513], [3.327, 6.025, 6.446], [8.252, 3.947, 3.742], [1.003, 9.074, 0.216], [7.529, 0.449, 6.057], [8.359, 9.518, 0.799]], "O": [[1.365, 1.81, 8.966], [8.154, 0.632, 0.921], [0.214, 6.824, 7.584], [5.934, 0.891, 5.446], [7.367, 5.359, 0.407], [7.96, 8.822, 9.807], [10.295, 3.312, 0.91], [6.67, 7.475, 7.968], [5.413, 9.251, 9.417], [1.458, 0.189, 0.652], [4.537, 10.031, 1.344], [8.071, 10.076, 4.655], [3.8, 6.075, 4.79], [7.652, 8.832, 2.338], [4.639, 3.603, 9.015], [4.427, 2.258, 3.849], [1.414, 5.285, 1.942], [8.211, 4.272, 5.527], [8.591, 3.939, 8.242], [3.378, 1.131, 6.039], [6.928, 4.949, 3.074], [2.758, 4.397, 7.087], [1.974, 7.761, 1.0], [1.118, 9.159, 6.446], [5.617, 3.54, 1.201], [2.923, 9.249, 4.417], [3.075, 2.265, 0.49], [9.828, 4.664, 3.214], [0.683, 7.775, 4.148], [10.031, 9.072, 1.017], [2.567, 5.571, 10.096], [7.061, 10.059, 7.466], [5.066, 3.189, 6.355], [4.863, 5.594, 7.341], [1.16, 8.855, 9.064], [1.312, 2.894, 3.024], [5.955, 8.46, 4.425], [2.815, 7.453, 7.366], [0.733, 10.564, 4.287], [5.632, 1.268, 10.327], [8.591, 1.752, 6.556], [10.528, 3.579, 6.547], [8.351, 7.346, 4.453], [4.989, 6.027, 1.553], [8.175, 2.338, 3.247], [3.402, 0.174, 9.531], [0.007, 6.237, 0.025]], "Si": [[4.781, 10.451, 10.375], [1.324, 9.114, 4.755], [4.644, 1.898, 5.423], [4.321, 4.043, 7.515], [0.397, 3.954, 2.214], [1.534, 6.228, 0.541], [6.858, 8.943, 8.612], [8.923, 3.35, 6.753], [2.226, 1.169, 10.144], [1.276, 8.042, 7.683], [7.52, 8.672, 4.001], [6.279, 5.043, 1.55]], "Sr": [[4.437, 9.474, 6.326], [2.71, 0.787, 2.889], [6.406, 0.918, 2.701], [4.686, 6.61, 9.612], [3.542, 4.352, 3.014], [0.886, 4.193, 8.844], [9.698, 7.066, 2.331], [8.077, 2.833, 10.48], [4.113, 7.932, 2.813], [10.3, 5.921, 5.419], [8.686, 6.38, 9.118], [0.989, 1.302, 6.525], [6.396, 6.128, 5.458], [9.986, 0.983, 2.505]]}}, "structure_relaxed_by_dft": {"cubic_cell_side_angstrom": 10.576, "positions_angstrom": {"Al": [[4.683, 2.71, 10.51], [3.356, 6.037, 6.464], [8.271, 3.942, 3.722], [0.988, 9.089, 0.203], [7.503, 0.456, 6.091], [8.353, 9.543, 0.815]], "O": [[1.35, 1.81, 8.973], [8.135, 0.655, 0.941], [0.26, 6.793, 7.549], [5.901, 0.868, 5.468], [7.246, 5.348, 0.328], [7.936, 8.808, 9.845], [10.263, 3.329, 0.881], [6.71, 7.491, 7.966], [5.404, 9.209, 9.435], [1.453, 0.197, 0.652], [4.538, 10.011, 1.339], [8.058, 10.068, 4.713], [3.794, 6.076, 4.8], [7.697, 8.848, 2.38], [4.636, 3.611, 9.029], [4.427, 2.268, 3.876], [1.438, 5.287, 1.893], [8.228, 4.287, 5.507], [8.633, 3.992, 8.206], [3.351, 1.138, 6.047], [6.938, 4.922, 3.047], [2.779, 4.419, 7.103], [1.942, 7.783, 1.019], [1.134, 9.169, 6.446], [5.618, 3.48, 1.221], [2.939, 9.262, 4.42], [3.079, 2.244, 0.481], [9.828, 4.688, 3.173], [0.732, 7.761, 4.175], [10.025, 9.096, 1.013], [2.576, 5.646, 10.055], [7.064, 10.091, 7.526], [5.056, 3.183, 6.364], [4.895, 5.586, 7.343], [1.147, 8.824, 9.058], [1.299, 2.911, 2.984], [5.956, 8.434, 4.43], [2.837, 7.47, 7.346], [0.734, 10.549, 4.261], [5.619, 1.235, 10.294], [8.55, 1.778, 6.582], [10.54, 3.54, 6.502], [8.36, 7.343, 4.482], [4.957, 5.978, 1.611], [8.192, 2.322, 3.289], [3.382, 0.152, 9.515], [0.003, 6.253, 0.003]], "Si": [[4.757, 10.425, 10.366], [1.341, 9.125, 4.756], [4.63, 1.888, 5.441], [4.334, 4.05, 7.526], [0.391, 3.976, 2.168], [1.531, 6.264, 0.508], [6.86, 8.945, 8.634], [8.941, 3.361, 6.73], [2.22, 1.16, 10.134], [1.29, 8.032, 7.668], [7.529, 8.671, 4.038], [6.252, 5.001, 1.55]], "Sr": [[4.406, 9.482, 6.344], [2.7, 0.797, 2.893], [6.401, 0.968, 2.699], [4.791, 6.551, 9.655], [3.499, 4.343, 3.05], [0.895, 4.223, 8.824], [9.744, 7.128, 2.368], [8.087, 2.791, 10.385], [4.085, 7.911, 2.835], [10.312, 5.92, 5.4], [8.694, 6.404, 9.129], [0.967, 1.264, 6.55], [6.401, 6.119, 5.437], [9.983, 1.01, 2.487]]}}, "run_times": ["a learned potential's quench at 7 K/ps in LAMMPS, 4 melts to a run, 4 runs (397 to 402 atoms): 3,355 to 4,379 s each on 4 vCPUs (AMD EPYC).", "a learned potential's quench of 6 small cells in LAMMPS (79 atoms): 188 s on 4 vCPUs (AMD EPYC).", "r²SCAN relaxation, 6 runs (79 to 81 atoms): 35 to 93 s each on 16 vCPUs (AMD EPYC, Intel Xeon).", "r²SCAN single point, 6 runs (79 to 81 atoms): 9 to 18 s each on 16 vCPUs (AMD EPYC, Intel Xeon).", "HSE06 single point, 6 runs (79 to 81 atoms): 14 to 34 s each on 16 vCPUs (AMD EPYC, Intel Xeon)."]}